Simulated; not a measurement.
{"material": "Fm-3m LaBi(100) on P-4m2 Ga₂AsP(100) [zincblende (110)]", "family": "metals on semiconductors and insulators", "design": {"substrate": "Ga2AsP", "film": "LaBi", "fit": 1}, "method": "One abrupt interface between two stoichiometric slabs in vacuum, at 0 K, with the film strained to the substrate. Indices are on the axes of each space group's standard setting. Each crystal was relaxed beforehand in r²SCAN+rVV10 in VASP. The learned potential PET-MAD ranked its faces and endings, and with D3 chose the arrangement, and but for magnetic metals and some other magnets set the film's thinning and inner displacements and each slab's far face, which DFT holds as they are. r²SCAN+rVV10 in our DFT code (PAW, 480 eV, dipole correction) relaxed up to 6 Å on each side of the interface, and the same atoms of each slab alone, for up to three pairs of endings. The values are those of the pair with the highest work of separation less the cost of its two cuts, which is the potential's less what the bare slabs gain in DFT. Band edges are those of the unstrained bulk crystals in HSE06, plus any spin–orbit shift from r²SCAN in VASP, lined up by the atoms' potentials in each slab's middle, and followed to the interface along any field there.", "check_against_measurements": {"summary": "The barriers were compared with published measurements on 249 pairs, whatever face was measured and with a pair's two barriers related by its measured gap, and were 0.45 eV off for electrons and 0.53 for holes (root mean square), with the largest misses on wide gaps. Their differences between two substrates under one metal beat predicting none, though for electrons only narrowly without the gaps of over 5 eV, but those between two metals on one substrate didn't: they were 0.44 eV off against 0.38, though 70% of those measured at 0.2 eV or more had the right sign. The works were compared with those of 62 pairs, mostly from liquid drops on ceramics or glass and then raised by 28% (the median by which the solid metals' calculated surface energies exceed their liquids' measured surface tensions), and were 0.76 J/m² too high on average, most of all on nitrides, SiC and diamond, and their differences were worse than predicting none (1.04 against 0.54 J/m²). The dipole is unchecked. Where two metals' barriers were calculated to differ by 0.65 eV or more, the measured difference was typically a third of that, so a ranking of metals is the calculation's, and may not hold in real contacts. The 25 electron barriers that were calculated at 0.6 eV or less, with 1.5 eV or more for holes, were 0.5 eV too low on average. About a fifth of the library was added after this comparison: most of its magnets, ordered alloys and semimetals, every crystal of over 24 atoms, and those with Pr, Nd or a noble gas. Eleven electron barriers with those metals, seven of them Cr's, were then 0.77 eV off, or 0.43 without Cr on BN, which was 2.2 eV too low. Three more were stopped unfinished.", "properties": {"electron barrier": {"bar": "missed, with an error in a change of substrate of 0.63 eV, against a bar of 0.40 and 1.31 for predicting no change", "least_change_taken_as_resolved": "0.65 eV"}, "hole barrier": {"bar": "missed, with an error in a change of substrate of 0.80 eV, against a bar of 0.40 and 1.71 for predicting no change", "least_change_taken_as_resolved": "0.8 eV"}}, "failed": {"a barrier's change between two metals on one substrate": "an error of 0.44 eV, against a bar of 0.40 and 0.38 for predicting no change", "work of separation": "an error in a change of 1.04 J/m², against a bar of 0.45 and 0.54 for predicting no change"}}, "known_limit": "Against measurements of liquid metals on crystals with a gap, this method's works of separation did worse than predicting no change. They are those of ideal, clean faces, and can be many times the measured ones, above all on diamond, SiC and nitrides.", "warnings": ["Under this face, Ga₂AsP's ordered cell has planes with unlike shares of As and P, where a random alloy's are alike. So its bare levels and the values belong to this ordering and ending, and needn't be the alloy's.", "Ga₂AsP is a small ordered cell, which stands for a crystal whose mixed atoms are usually disordered. Its gap and band edges may differ from a random one's by a few tenths of an eV.", "Nothing tests how far the two crystals would react in time, or whether this interface could be grown. Other faces, endings or oxygen contents can give very different values."], "caution": "Some of these results are doubtful; see the notes after them.", "substrate": {"formula": "Ga2AsP", "space_group": "P-4m2", "lattice_lengths_A": [3.912, 3.912, 5.561], "face": "(100)", "cells_in_the_ending": 1, "outer_planes_before_relaxing": "GaP, GaAs at 2.0 Å", "on_the_relaxed_bare_face": "each element's outermost atom lies at a depth of 0.0 Å for P, 0.5 Å for Ga and 2.1 Å for As", "hse06_gap_eV": 1.76, "r2scan_rvv10_gap_without_spin_orbit_coupling_eV": 1.45, "spin_orbit_coupling_included": true, "bare_ionisation_energy_eV": 5.4, "bare_electron_affinity_eV": 3.64}, "film": {"formula": "LaBi", "space_group": "Fm-3m", "lattice_lengths_A": [6.63, 6.63, 6.63], "face": "(100)", "cells_in_the_ending": 1, "outer_planes_before_relaxing": "LaBi, LaBi at 3.3 Å", "on_the_relaxed_bare_face": "each element's outermost atom lies at a depth of 0.0 Å for Bi and 0.2 Å for La", "note": "The lattice lengths are the unstrained crystal's, and the bare levels the strained film's.", "bare_work_function_eV": 3.75}, "fit": "6 cells of LaBi(100) on 6 of Ga₂AsP(100), with [011] along [021], in 130.5 Å² and 192 atoms; the film is strained by +2.4% and −3.3% in the plane and +0.3% along its normal", "values": {"electron_barrier_eV": 0.94, "hole_barrier_eV": 0.82, "work_of_separation_J_per_m2": 0.72, "shortest_distance_across_A": 2.64, "interface_dipole_eV": -0.82}, "standard_errors": {"electron_barrier_eV": 0.09, "hole_barrier_eV": 0.09, "interface_dipole_eV": 0.09}, "definitions": {"electron_barrier_eV": "The substrate's conduction edge less the Fermi level.", "hole_barrier_eV": "The Fermi level less the substrate's valence edge.", "work_of_separation_J_per_m2": "The energy to part the interface into two relaxed slabs, with the film still strained.", "shortest_distance_across_A": "The shortest distance between an atom of the substrate and one of the film.", "interface_dipole_eV": "How far joining raises the film's levels against the substrate's, from where a common vacuum level puts them.", "standard_errors": "Rough allowances for tied endings, a field in a slab, charge in r²SCAN's bands or a semimetal's gap on the k-mesh. They aren't statistical, and leave out the method's own error."}, "search": ["the learned potential PET-MAD, with D3's dispersion, relaxed 32 placings of 2 pairs of endings, and has a work of separation of 0.82 J/m² for this one", "Ga₂AsP ends, before relaxing and in one cell of its face, in GaP, GaAs at 2.0 Å", "LaBi ends, before relaxing and in one cell of its face, in LaBi, LaBi at 3.3 Å", "Ga₂AsP's indices are on its ordered cell's axes, and its (100) is the (110) face of its parent zincblende"], "other_endings": ["in the same DFT with Ga₂AsP ending in GaAs, GaP at 2.0 Å, which ranks 0.14 J/m² behind: electron barrier 1.14 eV, hole barrier 0.62 eV, dipole −1.00 eV and work of separation 0.57 J/m², with a bare ionisation energy of 5.38 eV for Ga₂AsP and Bi–As nearest across (its joined cell's furthest atom, of Bi, moved 0.34 Å)"], "bonding": "shortest distance across 2.64 Å (Bi–P, the film's atom first); contacts within 1.17 times their covalent radii and 0.7 Å of both atoms' shortest: Bi–P 0.8 per nm² at 2.64 Å, Bi–Ga 2.3 per nm² at 2.85–2.89 Å, La–P 6.1 per nm² at 2.88–3.53 Å, La–Ga 3.1 per nm² at 3.01–3.41 Å", "structure": {"cell_A": [[7.824, 5.561, 0.0], [-7.824, 11.122, 0.0], [0.0, 0.0, 48.0]], "symbols": "Ga As Ga P Ga As Ga P Ga As Ga P Ga As Ga P Ga As Ga P Ga As Ga P Ga As Ga P Ga As Ga P Ga As Ga P Ga As Ga P Ga As Ga P Ga As Ga P Ga As Ga P Ga As Ga P Ga As Ga P Ga As Ga P Ga As Ga P Ga As Ga P Ga As Ga P Ga As Ga P Ga As Ga P Ga As Ga P Ga As Ga P Ga As Ga P Ga As Ga P Ga As Ga P Ga As Ga P Ga As Ga P Ga As Ga P Ga As Ga P Ga As Ga P Ga As Ga P Ga As Ga P Ga As Ga P Ga As Ga P Ga As Ga P La Bi La Bi La Bi La Bi La Bi La Bi La Bi La Bi La Bi La Bi La Bi La Bi La Bi La Bi La Bi La Bi La Bi La Bi La Bi La Bi La Bi La Bi La Bi La Bi", "substrate_atoms": 144, "positions_from_the_learned_potential_A": [[-1.96, 10.11, 7.59], [-3.91, 5.73, 6.85], [-3.91, 7.0, 8.98], [-1.95, 8.34, 9.12], [-1.95, 9.71, 11.07], [-3.91, 5.6, 11.01], [-3.91, 7.0, 13.0], [-1.96, 8.34, 13.0], [-1.96, 9.68, 14.96], [3.91, 11.12, 14.96], [-3.91, 7.0, 16.91], [-1.96, 8.34, 16.91], [-1.96, 9.68, 18.87], [3.91, 11.12, 18.87], [-3.91, 7.0, 20.82], [-1.96, 8.34, 20.82], [-1.96, 9.68, 22.78], [3.91, 11.12, 22.78], [-3.96, 6.98, 24.75], [-1.98, 8.3, 24.67], [-1.95, 9.76, 26.48], [3.88, 11.08, 26.73], [-3.73, 7.12, 28.56], [-1.99, 8.62, 28.44], [5.87, 4.55, 7.59], [-3.91, 11.29, 6.85], [-3.91, 12.56, 8.98], [-1.95, 13.91, 9.12], [-1.95, 15.27, 11.07], [-3.91, 11.16, 11.01], [-3.91, 12.56, 13.0], [-1.96, 13.9, 13.0], [-1.96, 15.24, 14.96], [-3.91, 11.12, 14.96], [-3.91, 12.56, 16.91], [-1.96, 13.9, 16.91], [-1.96, 15.24, 18.87], [-3.91, 11.12, 18.87], [-3.91, 12.56, 20.82], [-1.96, 13.9, 20.82], [-1.96, 15.24, 22.78], [-3.91, 11.12, 22.78], [-3.93, 12.61, 24.68], [-1.93, 13.9, 24.73], [-1.96, 15.24, 26.69], [-3.96, 11.09, 26.56], [-3.94, 12.65, 28.34], [-1.98, 13.97, 28.67], [1.96, 4.55, 7.59], [0.0, 0.17, 6.85], [0.01, 1.43, 8.98], [1.96, 2.78, 9.12], [1.96, 4.15, 11.07], [0.0, 0.04, 11.01], [0.0, 1.44, 13.0], [1.96, 2.78, 13.0], [1.96, 4.12, 14.96], [0.0, 0.0, 14.96], [0.0, 1.44, 16.91], [1.96, 2.78, 16.91], [1.96, 4.12, 18.87], [0.0, 0.0, 18.87], [0.0, 1.44, 20.82], [1.96, 2.78, 20.82], [1.96, 4.12, 22.78], [0.0, 0.0, 22.78], [0.01, 1.37, 24.82], [1.93, 2.78, 24.72], [2.01, 4.15, 26.62], [0.02, 0.01, 26.94], [0.04, 1.83, 28.72], [2.06, 3.06, 28.68], [1.96, 10.11, 7.59], [0.0, 5.73, 6.85], [0.01, 7.0, 8.98], [1.96, 8.34, 9.12], [1.96, 9.71, 11.07], [0.0, 5.6, 11.01], [0.0, 7.0, 13.0], [1.96, 8.34, 13.0], [1.96, 9.68, 14.96], [0.0, 5.56, 14.96], [0.0, 7.0, 16.91], [1.96, 8.34, 16.91], [1.96, 9.68, 18.87], [0.0, 5.56, 18.87], [0.0, 7.0, 20.82], [1.96, 8.34, 20.82], [1.96, 9.68, 22.78], [0.0, 5.56, 22.78], [-0.01, 6.98, 24.74], [1.95, 8.34, 24.77], [1.94, 9.58, 26.8], [-0.03, 5.52, 26.7], [-0.34, 7.01, 28.6], [1.91, 8.0, 28.76], [-5.87, 10.11, 7.59], [0.0, 11.29, 6.85], [0.01, 12.56, 8.98], [-5.86, 8.34, 9.12], [-5.86, 9.71, 11.07], [0.0, 11.16, 11.01], [-0.0, 12.56, 13.0], [1.96, 13.9, 13.0], [-5.87, 9.68, 14.96], [0.0, 11.12, 14.96], [-0.0, 12.56, 16.91], [1.96, 13.9, 16.91], [-5.87, 9.68, 18.87], [0.0, 11.12, 18.87], [-0.0, 12.56, 20.82], [1.96, 13.9, 20.82], [-5.87, 9.68, 22.78], [0.0, 11.12, 22.78], [0.03, 12.54, 24.76], [1.94, 13.92, 24.75], [-5.9, 9.63, 26.76], [0.03, 11.09, 26.74], [-0.09, 12.58, 28.66], [1.91, 13.87, 28.74], [-1.96, 4.55, 7.59], [3.91, 5.73, 6.85], [3.92, 7.0, 8.98], [-1.95, 2.78, 9.12], [-1.95, 4.15, 11.07], [3.92, 5.6, 11.01], [3.91, 7.0, 13.0], [5.87, 8.34, 13.0], [-1.96, 4.12, 14.96], [3.91, 5.56, 14.96], [3.91, 7.0, 16.91], [5.87, 8.34, 16.91], [-1.96, 4.12, 18.87], [3.91, 5.56, 18.87], [3.91, 7.0, 20.82], [5.87, 8.34, 20.82], [-1.96, 4.12, 22.78], [3.91, 5.56, 22.78], [3.91, 7.02, 24.71], [5.89, 8.3, 24.68], [-2.0, 4.12, 26.56], [3.94, 5.57, 26.63], [4.06, 6.82, 28.67], [5.78, 8.45, 28.51], [1.99, 8.94, 41.01], [2.64, 12.19, 41.15], [-1.27, 9.4, 37.85], [1.99, 8.94, 37.79], [1.97, 8.9, 34.53], [-1.28, 9.39, 34.53], [-1.35, 9.39, 31.21], [1.99, 9.09, 31.18], [4.59, 5.24, 41.01], [5.25, 8.48, 41.15], [1.34, 5.7, 37.85], [4.6, 5.23, 37.79], [4.6, 5.28, 34.48], [1.33, 5.68, 34.34], [1.39, 5.53, 30.94], [4.61, 5.43, 31.12], [-0.62, 12.65, 41.01], [0.03, 15.89, 41.15], [-3.88, 13.11, 37.85], [-0.62, 12.64, 37.79], [-0.61, 12.66, 34.58], [-3.87, 13.17, 34.54], [-3.86, 13.34, 31.24], [-0.62, 12.46, 31.43], [-1.93, 6.16, 41.01], [-1.27, 9.41, 41.15], [2.64, 12.18, 37.85], [-1.92, 6.16, 37.79], [-1.9, 6.18, 34.48], [2.66, 12.17, 34.51], [2.6, 12.42, 31.28], [-1.91, 6.13, 31.0], [0.68, 2.46, 41.01], [1.34, 5.7, 41.15], [5.25, 8.48, 37.85], [0.68, 2.45, 37.79], [0.68, 2.44, 34.57], [5.24, 8.51, 34.59], [5.32, 8.53, 31.31], [0.59, 2.08, 31.48], [-4.53, 9.87, 41.01], [-3.88, 13.11, 41.15], [0.03, 15.89, 37.85], [-4.53, 9.86, 37.79], [-4.54, 9.9, 34.5], [0.01, 15.86, 34.4], [0.03, 15.61, 30.68], [-4.47, 10.19, 31.25]], "relaxed_positions_A": [[-1.96, 10.11, 7.59], [-3.91, 5.73, 6.85], [-3.91, 7.0, 8.98], [-1.95, 8.34, 9.12], [-1.95, 9.71, 11.07], [-3.91, 5.6, 11.01], [-3.91, 7.0, 13.0], [-1.96, 8.34, 13.0], [-1.96, 9.68, 14.96], [3.91, 11.12, 14.96], [-3.91, 7.0, 16.91], [-1.96, 8.34, 16.91], [-1.96, 9.68, 18.87], [3.91, 11.12, 18.87], [-3.91, 7.0, 20.82], [-1.96, 8.34, 20.82], [-1.96, 9.68, 22.78], [3.91, 11.12, 22.78], [-3.96, 6.98, 24.76], [-1.98, 8.3, 24.68], [-1.92, 9.7, 26.55], [3.88, 11.14, 26.77], [-3.75, 7.09, 28.71], [-1.93, 8.53, 28.51], [5.87, 4.55, 7.59], [-3.91, 11.29, 6.85], [-3.91, 12.56, 8.98], [-1.95, 13.91, 9.12], [-1.95, 15.27, 11.07], [-3.91, 11.16, 11.01], [-3.91, 12.56, 13.0], [-1.96, 13.9, 13.0], [-1.96, 15.24, 14.96], [-3.91, 11.12, 14.96], [-3.91, 12.56, 16.91], [-1.96, 13.9, 16.91], [-1.96, 15.24, 18.87], [-3.91, 11.12, 18.87], [-3.91, 12.56, 20.82], [-1.96, 13.9, 20.82], [-1.96, 15.24, 22.78], [-3.91, 11.12, 22.78], [-3.91, 12.58, 24.7], [-1.92, 13.9, 24.74], [-1.94, 15.27, 26.67], [-3.94, 11.07, 26.62], [-3.93, 12.9, 28.1], [-1.97, 14.02, 28.67], [1.96, 4.55, 7.59], [0.0, 0.17, 6.85], [0.01, 1.43, 8.98], [1.96, 2.78, 9.12], [1.96, 4.15, 11.07], [0.0, 0.04, 11.01], [0.0, 1.44, 13.0], [1.96, 2.78, 13.0], [1.96, 4.12, 14.96], [0.0, 0.0, 14.96], [0.0, 1.44, 16.91], [1.96, 2.78, 16.91], [1.96, 4.12, 18.87], [0.0, 0.0, 18.87], [0.0, 1.44, 20.82], [1.96, 2.78, 20.82], [1.96, 4.12, 22.78], [0.0, 0.0, 22.78], [0.01, 1.41, 24.8], [1.95, 2.77, 24.71], [2.0, 4.18, 26.6], [0.03, 0.05, 26.89], [0.04, 1.84, 28.69], [2.05, 3.09, 28.68], [1.96, 10.11, 7.59], [0.0, 5.73, 6.85], [0.01, 7.0, 8.98], [1.96, 8.34, 9.12], [1.96, 9.71, 11.07], [0.0, 5.6, 11.01], [0.0, 7.0, 13.0], [1.96, 8.34, 13.0], [1.96, 9.68, 14.96], [0.0, 5.56, 14.96], [0.0, 7.0, 16.91], [1.96, 8.34, 16.91], [1.96, 9.68, 18.87], [0.0, 5.56, 18.87], [0.0, 7.0, 20.82], [1.96, 8.34, 20.82], [1.96, 9.68, 22.78], [0.0, 5.56, 22.78], [-0.0, 6.99, 24.75], [1.95, 8.35, 24.77], [1.98, 9.6, 26.81], [-0.02, 5.53, 26.69], [-0.26, 6.92, 28.69], [1.95, 8.03, 28.73], [-5.87, 10.11, 7.59], [0.0, 11.29, 6.85], [0.01, 12.56, 8.98], [-5.86, 8.34, 9.12], [-5.86, 9.71, 11.07], [0.0, 11.16, 11.01], [0.0, 12.56, 13.0], [1.96, 13.9, 13.0], [-5.87, 9.68, 14.96], [0.0, 11.12, 14.96], [0.0, 12.56, 16.91], [1.96, 13.9, 16.91], [-5.87, 9.68, 18.87], [0.0, 11.12, 18.87], [0.0, 12.56, 20.82], [1.96, 13.9, 20.82], [-5.87, 9.68, 22.78], [0.0, 11.12, 22.78], [0.04, 12.54, 24.77], [1.95, 13.93, 24.76], [-5.91, 9.62, 26.8], [0.04, 11.07, 26.74], [-0.1, 12.6, 28.62], [1.83, 13.93, 28.8], [-1.96, 4.55, 7.59], [3.91, 5.73, 6.85], [3.92, 7.0, 8.98], [-1.95, 2.78, 9.12], [-1.95, 4.15, 11.07], [3.92, 5.6, 11.01], [3.91, 7.0, 13.0], [5.87, 8.34, 13.0], [-1.96, 4.12, 14.96], [3.91, 5.56, 14.96], [3.91, 7.0, 16.91], [5.87, 8.34, 16.91], [-1.96, 4.12, 18.87], [3.91, 5.56, 18.87], [3.91, 7.0, 20.82], [5.87, 8.34, 20.82], [-1.96, 4.12, 22.78], [3.91, 5.56, 22.78], [3.91, 7.04, 24.7], [5.88, 8.33, 24.69], [-2.01, 4.15, 26.59], [3.95, 5.58, 26.62], [4.06, 6.82, 28.67], [5.79, 8.47, 28.55], [1.96, 8.93, 41.07], [2.61, 12.17, 41.21], [-1.3, 9.39, 37.92], [1.96, 8.92, 37.86], [1.95, 8.89, 34.59], [-1.29, 9.38, 34.61], [-1.4, 9.38, 31.29], [1.93, 9.07, 31.16], [4.57, 5.22, 41.07], [5.22, 8.47, 41.21], [1.31, 5.68, 37.92], [4.57, 5.22, 37.86], [4.57, 5.24, 34.53], [1.31, 5.66, 34.5], [1.29, 5.55, 31.09], [4.56, 5.38, 31.13], [-0.65, 12.64, 41.07], [0.0, 15.88, 41.21], [-3.91, 13.1, 37.92], [-0.65, 12.63, 37.86], [-0.64, 12.65, 34.61], [-3.9, 13.14, 34.58], [-3.9, 13.25, 31.27], [-0.65, 12.45, 31.42], [-1.96, 6.15, 41.07], [-1.3, 9.39, 41.21], [2.61, 12.17, 37.92], [-1.95, 6.14, 37.86], [-1.94, 6.15, 34.55], [2.63, 12.15, 34.61], [2.64, 12.36, 31.34], [-1.94, 6.11, 31.26], [0.65, 2.44, 41.07], [1.31, 5.69, 41.21], [5.22, 8.46, 37.92], [0.65, 2.44, 37.86], [0.65, 2.41, 34.62], [5.21, 8.48, 34.65], [5.26, 8.51, 31.38], [0.56, 2.13, 31.48], [-4.56, 9.86, 41.07], [-3.91, 13.1, 41.21], [0.0, 15.88, 37.92], [-4.56, 9.85, 37.86], [-4.58, 9.87, 34.57], [-0.02, 15.84, 34.49], [0.05, 15.62, 30.87], [-4.5, 10.12, 31.34]], "largest_force_eV_per_A": 0.013}, "notes_on_the_results": {"warnings": ["LaBi has few states at its Fermi level, which its faces, strain or doping can therefore move, and it's calculated without spin–orbit coupling. On this k-mesh its slab shows a gap of 0.18 eV, within which that level is unsure, and the standard errors allow half of it."]}, "run_times": ["structure search with the learned potential PET-MAD and D3 (192 atoms): 234 s on 16 vCPUs (Intel Xeon).", "r²SCAN+rVV10 potentials and edges of a bulk crystal in our DFT code (4 atoms): 7 s on 16 vCPUs (Intel Xeon).", "HSE06 band edges of a bulk crystal in our DFT code (4 atoms): 6 s on 16 vCPUs (AMD EPYC).", "r²SCAN+rVV10 relaxation of a slab in our DFT code, 5 runs (48 to 192 atoms): 63 to 2,170 s each on 16 vCPUs (Intel Xeon).", "r²SCAN+rVV10 single point of a slab in our DFT code, 4 runs (144 to 192 atoms): 270 to 755 s each on 60 vCPUs (AMD EPYC, Intel Xeon).", "r²SCAN+rVV10 single point of a slab in our DFT code (48 atoms): 81 s on 16 vCPUs (Intel Xeon)."]}